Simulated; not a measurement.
{"formula": "Ni2CoTe4", "space_group": "Imma", "property": "Bader charges", "method": {"name": "r²SCAN, with Bader's analysis of the density", "program": "our DFT code", "known_error": "In our tests on over 100 crystals, our DFT code's and VASP's mean charges of an element differed by 0.01 e in the median, and by about 0.3 e at most, in perchlorates, where our DFT code's match a calculation with all the electrons."}, "notes": ["Sites are numbered by element in the order of the structure's list, and are given only where an element's atoms differ by 0.05 e or more.", "A Bader charge is not an oxidation state: in a salt it's usually smaller, and in an alloy it also counts how the atoms share the space.", "Our own script averages the atoms' charges, and gives any maximum of the density on a bond between two like atoms of a non-metal or metalloid to those atoms.", "Electrons between the atoms, as in an electride, count as an atom's unless the density has a maximum there.", "The values leave out spin–orbit coupling."], "caution": "The crystal's structure or ground state is in some doubt; see the notes after the results.", "values": {"mean_charges_e": {"Ni": 0.06, "Co": 0.15, "Te": -0.07}, "charges_of_unlike_sites_e": {"Ni1": 0.09, "Ni2": 0.03}, "mean_basin_volumes_Å3": {"Ni": 14.3, "Co": 11.9, "Te": 27.1}}, "structure": {"cell": {"a": 7.462, "b": 7.541, "c": 10.59}, "sites": [["Ni", "4a", 0, 0, 0], ["Ni", "4e", 0, 0.25, 0.6259], ["Co", "4c", 0.25, 0.25, 0.25], ["Te", "8h", 0, 0.0208, 0.2435], ["Te", "8i", 0.2342, 0.25, 0.0105]], "relaxed_in": "r²SCAN", "starting_structure": "a guess, made by putting other elements into another crystal's structure, and relaxing or resizing it with learned potentials"}, "ground_state": {"method": "r²SCAN", "program": "our DFT code", "energy_above_hull_meV_per_atom": 0, "magnetic_order": "none"}, "notes_on_the_results": {"notes": ["The remaining notes are on the crystal's structure and ground state.", "Learned potentials relaxed some other structures of this formula and put them higher, and DFT didn't calculate them, so one may still be lower."]}, "run_times": {"this_property": ["Our DFT code, r²SCAN single point with Bader charges (14 atoms, 300 k-points): 21 s on 16 vCPUs (AMD EPYC)."]}}